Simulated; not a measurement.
{"material": "Cmcm CaAg(010) on P6₃/mmc MoS₂(0001)", "family": "metals on semiconductors and insulators", "design": {"substrate": "MoS2", "film": "CaAg", "fit": 1}, "method": "One abrupt interface between two stoichiometric slabs in vacuum, at 0 K, with the film strained to the substrate. Indices are on the axes of each space group's standard setting. Each crystal was relaxed beforehand in r²SCAN+rVV10 in VASP. The learned potential PET-MAD ranked its faces and endings, and with D3 chose the arrangement, and but for magnetic metals and some other magnets set the film's thinning and inner displacements and each slab's far face, which DFT holds as they are. r²SCAN+rVV10 in our DFT code (PAW, 480 eV, dipole correction) relaxed up to 6 Å on each side of the interface, and the same atoms of each slab alone, for up to three pairs of endings. The values are those of the pair with the highest work of separation less the cost of its two cuts, which is the potential's less what the bare slabs gain in DFT. Band edges are those of the unstrained bulk crystals in HSE06, plus any spin–orbit shift from r²SCAN in VASP, lined up by the atoms' potentials in each slab's middle, and followed to the interface along any field there.", "check_against_measurements": {"summary": "The barriers were compared with published measurements on 249 pairs, whatever face was measured and with a pair's two barriers related by its measured gap, and were 0.45 eV off for electrons and 0.53 for holes (root mean square), with the largest misses on wide gaps. Their differences between two substrates under one metal beat predicting none, though for electrons only narrowly without the gaps of over 5 eV, but those between two metals on one substrate didn't: they were 0.44 eV off against 0.38, though 70% of those measured at 0.2 eV or more had the right sign. The works were compared with those of 62 pairs, mostly from liquid drops on ceramics or glass and then raised by 28% (the median by which the solid metals' calculated surface energies exceed their liquids' measured surface tensions), and were 0.76 J/m² too high on average, most of all on nitrides, SiC and diamond, and their differences were worse than predicting none (1.04 against 0.54 J/m²). The dipole is unchecked. Where two metals' barriers were calculated to differ by 0.65 eV or more, the measured difference was typically a third of that, so a ranking of metals is the calculation's, and may not hold in real contacts. The 25 electron barriers that were calculated at 0.6 eV or less, with 1.5 eV or more for holes, were 0.5 eV too low on average. About a fifth of the library was added after this comparison: most of its magnets, ordered alloys and semimetals, every crystal of over 24 atoms, and those with Pr, Nd or a noble gas. Eleven electron barriers with those metals, seven of them Cr's, were then 0.77 eV off, or 0.43 without Cr on BN, which was 2.2 eV too low. Three more were stopped unfinished.", "properties": {"electron barrier": {"bar": "missed, with an error in a change of substrate of 0.63 eV, against a bar of 0.40 and 1.31 for predicting no change", "least_change_taken_as_resolved": "0.65 eV"}, "hole barrier": {"bar": "missed, with an error in a change of substrate of 0.80 eV, against a bar of 0.40 and 1.71 for predicting no change", "least_change_taken_as_resolved": "0.8 eV"}}, "failed": {"a barrier's change between two metals on one substrate": "an error of 0.44 eV, against a bar of 0.40 and 0.38 for predicting no change", "work of separation": "an error in a change of 1.04 J/m², against a bar of 0.45 and 0.54 for predicting no change"}}, "known_limit": "Against measurements of liquid metals on crystals with a gap, this method's works of separation did worse than predicting no change. They are those of ideal, clean faces, and can be many times the measured ones, above all on diamond, SiC and nitrides.", "warnings": ["Nothing tests how far the two crystals would react in time, or whether this interface could be grown. Other faces, endings or oxygen contents can give very different values."], "substrate": {"formula": "MoS2", "space_group": "P6_3/mmc", "lattice_lengths_A": [3.175, 3.175, 12.402], "face": "(0001)", "cells_in_the_ending": 1, "outer_planes_before_relaxing": "S, Mo at 1.6 Å", "on_the_relaxed_bare_face": "each element's outermost atom lies at a depth of 0.0 Å for S and 1.6 Å for Mo", "hse06_gap_eV": 1.45, "r2scan_rvv10_gap_without_spin_orbit_coupling_eV": 1.01, "spin_orbit_coupling_included": true, "bare_ionisation_energy_eV": 5.73, "bare_electron_affinity_eV": 4.29}, "film": {"formula": "CaAg", "space_group": "Cmcm", "lattice_lengths_A": [3.979, 11.276, 4.695], "face": "(010)", "cells_in_the_ending": 1, "outer_planes_before_relaxing": "Ca, Ag at 0.8 Å, Ag at 2.4 Å", "on_the_relaxed_bare_face": "each element's outermost atom lies at a depth of 0.0 Å for Ca and 0.7 Å for Ag", "note": "The lattice lengths are the unstrained crystal's, and the bare levels the strained film's.", "bare_work_function_eV": 2.64}, "fit": "4 cells of CaAg(010) on 9 of MoS₂(0001), with [201] along [11-20], in 78.6 Å² and 156 atoms; the film is strained by +3.6% and +1.4% in the plane and −2.1% along its normal", "values": {"electron_barrier_eV": 0.44, "hole_barrier_eV": 1.0, "work_of_separation_J_per_m2": 0.97, "shortest_distance_across_A": 2.71, "interface_dipole_eV": -2.09}, "standard_errors": {}, "definitions": {"electron_barrier_eV": "The substrate's conduction edge less the Fermi level.", "hole_barrier_eV": "The Fermi level less the substrate's valence edge.", "work_of_separation_J_per_m2": "The energy to part the interface into two relaxed slabs, with the film still strained.", "shortest_distance_across_A": "The shortest distance between an atom of the substrate and one of the film.", "interface_dipole_eV": "How far joining raises the film's levels against the substrate's, from where a common vacuum level puts them."}, "search": ["the learned potential PET-MAD, with D3's dispersion, relaxed 32 placings, and has a work of separation of 1.33 J/m² for this one", "MoS₂ ends, before relaxing and in one cell of its face, in S, Mo at 1.6 Å", "CaAg ends, before relaxing and in one cell of its face, in Ca, Ag at 0.8 Å, Ag at 2.4 Å"], "other_endings": [], "bonding": "shortest distance across 2.71 Å (Ca–S, the film's atom first); contacts within 1.17 times their covalent radii and 0.7 Å of both atoms' shortest: Ca–S 14.0 per nm² at 2.71–3.23 Å", "structure": {"cell_A": [[9.524, 0.0, 0.0], [-4.762, 8.248, 0.0], [0.0, 0.0, 51.2]], "symbols": "S Mo S S Mo S S Mo S S Mo S S Mo S S Mo S S Mo S S Mo S S Mo S S Mo S S Mo S S Mo S S Mo S S Mo S S Mo S S Mo S S Mo S S Mo S S Mo S S Mo S S Mo S S Mo S S Mo S S Mo S S Mo S S Mo S S Mo S S Mo S S Mo S S Mo S S Mo S S Mo S S Mo S S Mo S S Mo S S Mo S Ca Ag Ag Ca Ca Ag Ag Ca Ca Ag Ag Ca Ca Ag Ag Ca Ca Ag Ag Ca Ca Ag Ag Ca Ca Ag Ag Ca Ca Ag Ag Ca Ca Ag Ag Ca Ca Ag Ag Ca Ca Ag Ag Ca Ca Ag Ag Ca", "substrate_atoms": 108, "positions_from_the_learned_potential_A": [[1.59, 0.92, 6.61], [-0.0, 1.83, 8.17], [1.59, 0.92, 9.72], [-0.0, 1.83, 12.77], [1.59, 0.92, 14.33], [-0.0, 1.83, 15.89], [1.59, 0.92, 18.98], [-0.0, 1.83, 20.53], [1.59, 0.92, 22.09], [0.01, 1.82, 25.07], [1.59, 0.9, 26.65], [0.02, 1.85, 28.22], [-0.0, 3.67, 6.61], [-1.59, 4.58, 8.17], [-0.0, 3.67, 9.72], [-1.59, 4.58, 12.77], [-0.0, 3.67, 14.33], [-1.59, 4.58, 15.89], [-0.0, 3.67, 18.98], [-1.59, 4.58, 20.53], [-0.0, 3.67, 22.09], [-1.57, 4.58, 25.04], [-0.01, 3.67, 26.62], [-1.58, 4.58, 28.21], [-1.59, 6.42, 6.61], [-3.18, 7.33, 8.17], [-1.59, 6.42, 9.72], [-3.17, 7.33, 12.77], [-1.59, 6.42, 14.33], [-3.17, 7.33, 15.89], [-1.59, 6.42, 18.98], [-3.17, 7.33, 20.53], [-1.59, 6.42, 22.09], [-3.17, 7.33, 25.07], [-1.58, 6.39, 26.62], [-3.13, 7.32, 28.23], [4.76, 0.92, 6.61], [3.17, 1.83, 8.17], [4.76, 0.92, 9.72], [3.17, 1.83, 12.77], [4.76, 0.92, 14.33], [3.17, 1.83, 15.89], [4.76, 0.92, 18.98], [3.17, 1.83, 20.53], [4.76, 0.92, 22.09], [3.16, 1.81, 25.04], [4.74, 0.92, 26.6], [3.17, 1.82, 28.21], [3.17, 3.67, 6.61], [1.59, 4.58, 8.17], [3.17, 3.67, 9.72], [1.59, 4.58, 12.77], [3.17, 3.67, 14.33], [1.59, 4.58, 15.89], [3.17, 3.67, 18.98], [1.59, 4.58, 20.53], [3.17, 3.67, 22.09], [1.6, 4.58, 25.05], [3.17, 3.63, 26.6], [1.61, 4.61, 28.13], [1.59, 6.42, 6.61], [-0.0, 7.33, 8.17], [1.59, 6.42, 9.72], [-0.0, 7.33, 12.77], [1.59, 6.42, 14.33], [-0.0, 7.33, 15.89], [1.59, 6.42, 18.98], [-0.0, 7.33, 20.53], [1.59, 6.42, 22.09], [0.02, 7.33, 25.05], [1.64, 6.43, 26.61], [0.05, 7.32, 28.13], [7.94, 0.92, 6.61], [6.35, 1.83, 8.17], [7.93, 0.92, 9.72], [6.35, 1.83, 12.77], [7.94, 0.92, 14.33], [6.35, 1.83, 15.89], [7.94, 0.92, 18.98], [6.35, 1.83, 20.53], [7.94, 0.92, 22.09], [6.37, 1.82, 25.05], [7.96, 0.9, 26.65], [6.31, 1.85, 28.14], [6.35, 3.67, 6.61], [4.76, 4.58, 8.17], [6.35, 3.67, 9.72], [4.76, 4.58, 12.77], [6.35, 3.67, 14.33], [4.76, 4.58, 15.89], [6.35, 3.67, 18.98], [4.76, 4.58, 20.53], [6.35, 3.67, 22.09], [4.77, 4.58, 25.05], [6.38, 3.67, 26.6], [4.76, 4.52, 28.13], [4.76, 6.42, 6.61], [3.17, 7.33, 8.17], [4.76, 6.42, 9.72], [3.17, 7.33, 12.77], [4.76, 6.42, 14.33], [3.17, 7.33, 15.89], [4.76, 6.42, 18.98], [3.17, 7.33, 20.53], [4.76, 6.42, 22.09], [3.21, 7.34, 25.06], [4.77, 6.43, 26.64], [3.19, 7.32, 28.24], [3.84, 7.64, 44.59], [-2.7, 6.61, 43.85], [0.87, 0.42, 42.28], [5.03, 5.58, 41.53], [0.87, 0.42, 39.15], [5.03, 5.58, 38.39], [2.65, 1.46, 36.8], [-2.7, 6.61, 36.04], [3.76, 7.6, 33.71], [-2.7, 6.55, 32.94], [0.86, 0.43, 31.64], [-1.13, 7.8, 30.53], [6.22, 3.52, 44.59], [-0.32, 2.48, 43.85], [-1.51, 4.55, 42.28], [7.41, 1.45, 41.53], [-1.52, 4.55, 39.15], [7.41, 1.46, 38.39], [0.27, 5.58, 36.8], [-0.32, 2.49, 36.04], [6.23, 3.52, 33.64], [-0.38, 2.52, 32.93], [-1.53, 4.54, 31.32], [1.51, 3.26, 30.5], [0.27, 5.58, 44.59], [3.25, 4.55, 43.85], [2.06, 6.61, 42.28], [1.46, 3.51, 41.53], [2.06, 6.61, 39.15], [1.46, 3.52, 38.39], [3.84, 7.64, 36.8], [3.25, 4.55, 36.04], [0.25, 5.56, 33.64], [3.26, 4.56, 32.84], [1.94, 6.54, 31.33], [4.97, 5.89, 30.42], [2.65, 1.45, 44.59], [5.63, 0.42, 43.85], [4.44, 2.48, 42.28], [-0.92, 7.64, 41.53], [4.44, 2.49, 39.15], [-0.92, 7.64, 38.39], [6.23, 3.52, 36.8], [5.63, 0.42, 36.04], [2.73, 1.5, 33.71], [5.65, 0.43, 32.84], [4.55, 2.55, 31.33], [7.64, 1.23, 30.39]], "relaxed_positions_A": [[1.59, 0.92, 6.61], [-0.0, 1.83, 8.17], [1.59, 0.92, 9.72], [0.0, 1.83, 12.77], [1.59, 0.92, 14.33], [0.0, 1.83, 15.89], [1.59, 0.92, 18.98], [0.0, 1.83, 20.53], [1.59, 0.92, 22.09], [0.01, 1.82, 25.14], [1.59, 0.9, 26.7], [0.01, 1.85, 28.31], [-0.0, 3.67, 6.61], [-1.59, 4.58, 8.17], [-0.0, 3.67, 9.72], [-1.59, 4.58, 12.77], [0.0, 3.67, 14.33], [-1.59, 4.58, 15.89], [0.0, 3.67, 18.98], [-1.59, 4.58, 20.53], [0.0, 3.67, 22.09], [-1.57, 4.58, 25.07], [-0.02, 3.68, 26.67], [-1.58, 4.57, 28.28], [-1.59, 6.42, 6.61], [-3.18, 7.33, 8.17], [-1.59, 6.42, 9.72], [-3.17, 7.33, 12.77], [-1.59, 6.42, 14.33], [-3.17, 7.33, 15.89], [-1.59, 6.42, 18.98], [-3.17, 7.33, 20.53], [-1.59, 6.42, 22.09], [-3.17, 7.32, 25.13], [-1.58, 6.37, 26.67], [-3.14, 7.31, 28.31], [4.76, 0.92, 6.61], [3.17, 1.83, 8.17], [4.76, 0.92, 9.72], [3.17, 1.83, 12.77], [4.76, 0.92, 14.33], [3.17, 1.83, 15.89], [4.76, 0.92, 18.98], [3.17, 1.83, 20.53], [4.76, 0.92, 22.09], [3.15, 1.81, 25.1], [4.74, 0.92, 26.65], [3.17, 1.82, 28.28], [3.17, 3.67, 6.61], [1.59, 4.58, 8.17], [3.17, 3.67, 9.72], [1.59, 4.58, 12.77], [3.17, 3.67, 14.33], [1.59, 4.58, 15.89], [3.17, 3.67, 18.98], [1.59, 4.58, 20.53], [3.17, 3.67, 22.09], [1.59, 4.58, 25.1], [3.16, 3.63, 26.65], [1.6, 4.61, 28.2], [1.59, 6.42, 6.61], [-0.0, 7.33, 8.17], [1.59, 6.42, 9.72], [0.0, 7.33, 12.77], [1.59, 6.42, 14.33], [0.0, 7.33, 15.89], [1.59, 6.42, 18.98], [0.0, 7.33, 20.53], [1.59, 6.42, 22.09], [0.01, 7.32, 25.1], [1.63, 6.43, 26.65], [0.04, 7.31, 28.19], [7.94, 0.92, 6.61], [6.35, 1.83, 8.17], [7.93, 0.92, 9.72], [6.35, 1.83, 12.77], [7.94, 0.92, 14.33], [6.35, 1.83, 15.89], [7.94, 0.92, 18.98], [6.35, 1.83, 20.53], [7.94, 0.92, 22.09], [6.37, 1.82, 25.11], [7.95, 0.91, 26.69], [6.31, 1.85, 28.21], [6.35, 3.67, 6.61], [4.76, 4.58, 8.17], [6.35, 3.67, 9.72], [4.76, 4.58, 12.77], [6.35, 3.67, 14.33], [4.76, 4.58, 15.89], [6.35, 3.67, 18.98], [4.76, 4.58, 20.53], [6.35, 3.67, 22.09], [4.77, 4.58, 25.12], [6.4, 3.68, 26.65], [4.77, 4.52, 28.2], [4.76, 6.42, 6.61], [3.17, 7.33, 8.17], [4.76, 6.42, 9.72], [3.17, 7.33, 12.77], [4.76, 6.42, 14.33], [3.17, 7.33, 15.89], [4.76, 6.42, 18.98], [3.17, 7.33, 20.53], [4.76, 6.42, 22.09], [3.22, 7.34, 25.11], [4.77, 6.42, 26.69], [3.18, 7.32, 28.31], [3.84, 7.64, 44.71], [-2.71, 6.61, 43.97], [0.86, 0.43, 42.4], [5.02, 5.58, 41.66], [0.86, 0.43, 39.28], [5.03, 5.58, 38.51], [2.65, 1.46, 36.93], [-2.71, 6.61, 36.16], [3.77, 7.6, 33.8], [-2.7, 6.56, 33.01], [0.87, 0.43, 31.66], [-1.09, 7.76, 30.63], [6.22, 3.52, 44.71], [-0.33, 2.49, 43.97], [-1.52, 4.55, 42.4], [7.41, 1.46, 41.66], [-1.52, 4.55, 39.28], [7.41, 1.46, 38.51], [0.27, 5.58, 36.93], [-0.33, 2.49, 36.16], [6.23, 3.53, 33.72], [-0.39, 2.51, 33.0], [-1.56, 4.53, 31.31], [1.48, 3.31, 30.6], [0.26, 5.58, 44.71], [3.24, 4.55, 43.97], [2.05, 6.61, 42.4], [1.45, 3.52, 41.66], [2.05, 6.62, 39.28], [1.45, 3.52, 38.51], [3.84, 7.65, 36.93], [3.24, 4.55, 36.16], [0.23, 5.55, 33.72], [3.26, 4.56, 32.9], [1.93, 6.54, 31.39], [4.96, 5.88, 30.54], [2.65, 1.46, 44.71], [5.62, 0.43, 43.97], [4.43, 2.49, 42.4], [-0.93, 7.64, 41.66], [4.43, 2.49, 39.28], [-0.93, 7.65, 38.51], [6.22, 3.52, 36.93], [5.62, 0.43, 36.16], [2.73, 1.51, 33.8], [5.64, 0.44, 32.91], [4.57, 2.57, 31.36], [7.62, 1.25, 30.52]], "largest_force_eV_per_A": 0.03}, "run_times": ["structure search with the learned potential PET-MAD and D3 (156 atoms): 207 s on 16 vCPUs (AMD EPYC).", "r²SCAN+rVV10 potentials and edges of a bulk crystal in our DFT code (6 atoms): 5 s on 16 vCPUs (Intel Xeon).", "HSE06 band edges of a bulk crystal in our DFT code (6 atoms): 6 s on 16 vCPUs (AMD EPYC).", "r²SCAN+rVV10 relaxation of a slab in our DFT code, 3 runs (48 to 156 atoms): 51 to 390 s each on 16 vCPUs (AMD EPYC).", "r²SCAN+rVV10 single point of a slab in our DFT code (156 atoms): 164 s on 60 vCPUs (AMD EPYC).", "r²SCAN+rVV10 single point of a slab in our DFT code, 2 runs (48 to 108 atoms): 35 to 111 s each on 16 vCPUs (AMD EPYC)."]}